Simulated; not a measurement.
{"reaction": "Ru(Me-amd)2(CO)2 + N2H4 → Ru(Me-amd)(NH2NH)(CO)2 + HMe-amd", "what": "Protolysis in the gas: the NH2NH of N2H4 takes the place of Me-amd on Ru, and that leaves with its H.", "abbreviations": {"HMe-amd": "N,N'-dimethylacetamidine, C4H10N2", "Me-amd": "N,N'-dimethylacetamidinate, C4H9N2"}, "about": "One reaction of two uncharged molecules in the gas. The first is a precursor for atomic layer or chemical vapour deposition, a fragment of one or the product of its earlier exchanges, and the other a co-reactant, etchant, by-product or radical that it may meet. Such reactions run where doses overlap, and are only analogues of those on a surface. The reaction was listed by rule, so the same pair may react faster in another way, and its molecules may never have been made. Each is taken as a monomer, though some, such as BH3 and many of Al's, dimerise. Formulas show which atoms are joined, and no multiple bonds.", "method": {"program": "PySCF 2.15.1, in Gaussian basis sets with density fitting. Elements beyond Kr have scalar-relativistic core potentials, and lighter ones no relativity.", "search": "The learned potential OrbMol-v2 searched each molecule's shapes, conformers and spins. It sought the path from random guesses with the bonds half made, and by drawing the free molecules together, and followed each saddle down on both sides. Isomers of one complex are taken to interconvert freely.", "structures": "The lowest few forms of each molecule and the lowest path's saddles were relaxed in ωB97X-D3(BJ), in def2-TZVP with def2-SVP on C and H. So were that path's intermediates, and the reactants' complex and the deepest one where the potential binds them by over 34 kJ/mol, in one whole spin. That functional also gave the harmonic vibrations (by finite differences), the dipoles, the Mayer bond orders and the Hirshfeld charges, whose free atoms are spherical, spin-restricted Hartree–Fock ones.", "energies": "Single points on those structures in def2-TZVPD, with no counterpoise correction. ωB97M-V is the main method, and each molecule has the spin that is lowest in it. Open shells are unrestricted, and so is a singlet saddle, pair's complex or molecule with a partly filled d shell, where ωB97X-D3(BJ) finds that lower. Those states were tested for stability only in that functional, from which the others start. The d⁰ molecules of Cr, Ru and Os were tested too, unless a doubt says otherwise, but are taken as open shells only where all four functionals prefer that by 8 kJ/mol or more, since exact exchange favours it. Other singlet molecules are restricted and untested. r²SCAN has no exact exchange, and usually puts barriers too low. Spin–orbit coupling is left out, but for the levels of free O, OH and halogen atoms, which are from separate first-order PBE0 runs in our DFT code.", "thermal_terms": "Ideal gases at 1 bar, of rigid rotors with unscaled harmonic vibrations, each in one conformer. The entropy of modes under about 100 cm⁻¹ is damped by Grimme's formula. All the methods share these terms.", "rates": "Transition-state theory from the free reactants over each saddle, with Eckart's tunnelling. That is in series with their meeting, as hard spheres 5 Å across, and with the products' parting, by detailed balance with such a meeting (or for a single product, with its falling apart at kT/h). They're forward rates, in the limit of high pressure, with any complex in a steady state. An error of 10 kJ/mol changes one eightfold at 300 °C. The shared entropies' error can be tenfold too, and isn't in the spread."}, "known_errors": ["Against measurements on small molecules, ωB97M-V missed three of our five marks. Its reaction enthalpies are off by 7 kJ/mol on average (8%) in 27 cases with no transition metal, which passed, and by 20 (24%) in 14 with one, which missed. Its 16 rates of abstraction are off threefold on average, which passed. Its 12 other rates are off twentyfold, and their changes between like cases by 106%, which missed. The worst are its only two of transition metals: Ti(NMe2)4 with NH3 is ten million times too slow, for no known reason, and Fe(CO)4 with H2, which changes spin, 20,000 times too fast. Its 20 activation energies are off by 7 kJ/mol (42%), which missed. In that order CCSD(T), which lacks that Ti case, is off by 6%, 16%, elevenfold, eightfold and 21%. Four more cases have no calculated rate. Nearly all the rates are of silanes and germanes, and none is of Mo, W, Ru, Rh or Ir, nor of an exchange between centres, a silylation, an addition to an oxo or a transfer of O.", "In 47 random cases with a rate, most of them small, a separate search from other random starts gave one over ten times higher in 1 (2%), by 300,000 times, and over ten times lower in 2.", "DFT refines only the potential's lowest saddle for a stage, unless that fails. "], "molecules": {"Ru(Me-amd)2(CO)2": {"spin": "singlet", "reacting_bonds": ["Ru–N 2.09 Å, order 0.52; summed over that group's 2 donor atoms, 1.02"], "charges_e": ["Ru +0.42"], "dipole_D": 4.55, "symmetry_number": 2}, "N2H4": {"spin": "singlet", "reacting_bonds": ["H–N 1.02 Å, order 0.99"], "dipole_D": 2.04, "symmetry_number": 2}, "Ru(Me-amd)(NH2NH)(CO)2": {"spin": "singlet", "reacting_bonds": ["Ru–N 2.04 Å, order 0.76; summed over that group's 2 donor atoms, 1.19"], "charges_e": ["Ru +0.39"], "dipole_D": 3.98, "symmetry_number": 1}, "HMe-amd": {"spin": "singlet", "reacting_bonds": ["H–N 1.00 Å, order 0.97"], "dipole_D": 2.53, "symmetry_number": 1}}, "reaction_enthalpy_at_298_K_kJ_mol": {"ωB97M-V": 57.3, "PW6B95-D3(BJ)": 53.0, "PBE0-D3(BJ)": 52.6, "r²SCAN-D4": 42.9, "range": "14.4 kJ/mol, 28% of their mean size", "signs": "agree"}, "of_which_zero_point_kJ_mol": 4.2, "reaction_entropy_at_298_K_J_mol_K": 17.4, "ωB97M-V_reaction_free_energy_at_1_bar_kJ_mol": {"100 °C": 49.6, "200 °C": 45.9, "300 °C": 41.9, "400 °C": 37.6}, "paths": [{"whole_spin": "singlet", "tries": 92, "path": "The lowest found. A lower one may exist.", "stages": [{"saddle_between": "the reactants' complex and the products' complex, by descents on the potential, whose saddle is like this one", "imaginary_mode_cm-1": "698i", "enthalpy_over_the_free_reactants_at_298_K_kJ_mol": {"ωB97M-V": -21.3, "PW6B95-D3(BJ)": -14.7, "PBE0-D3(BJ)": -29.6, "r²SCAN-D4": -37.6, "range": "22.9 kJ/mol, 89% of their mean size", "signs": "agree"}, "of_which_zero_point_kJ_mol": -0.2, "entropy_at_298_K_J_mol_K": -194.8, "parting": ["Ru–N 2.13 Å, order 0.44; summed over that group's 2 donor atoms, 0.46", "H–N 1.37 Å, order 0.50"], "forming": ["Ru–N 2.12 Å, order 0.59; summed over that group's 2 donor atoms, 0.65", "H–N 1.19 Å, order 0.59"], "charge_on_the_first_reactants_atoms_e": 0.08, "structure_Å": "Ru 0.00 0.00 0.00; C -2.24 1.71 3.67; H -2.34 2.75 3.33; H -3.26 1.28 3.70; H -1.84 1.73 4.70; N -1.38 1.01 2.74; C -0.95 -0.23 2.90; C -1.36 -1.02 4.12; H -0.54 -1.02 4.86; H -1.59 -2.06 3.87; H -2.24 -0.58 4.60; N -0.16 -0.76 1.98; C 0.42 -2.08 2.24; H -0.26 -2.90 1.94; H 1.34 -2.19 1.65; H 0.69 -2.23 3.30; C -3.35 0.36 0.18; H -3.61 1.33 0.64; H -4.16 0.08 -0.51; H -3.34 -0.38 0.99; N -2.06 0.38 -0.45; C -1.79 0.83 -1.66; C -2.80 1.31 -2.67; H -3.80 1.40 -2.23; H -2.50 2.30 -3.06; H -2.85 0.61 -3.52; N -0.47 0.82 -1.86; C 0.18 0.99 -3.13; H -0.41 1.61 -3.83; H 1.15 1.49 -2.99; H 0.38 0.02 -3.63; C 1.86 -0.03 -0.01; O 3.01 -0.01 -0.04; C -0.14 -1.73 -0.74; O -0.24 -2.76 -1.24; N -0.51 3.08 0.11; H -1.51 3.09 0.29; H -0.42 2.89 -0.88; N 0.03 1.95 0.83; H 0.94 2.25 1.16; H -0.77 1.59 1.88"}], "lowest_complexes_found": [{"what": "the reactants' complex", "enthalpy_over_the_free_reactants_at_298_K_kJ_mol": {"ωB97M-V": -34.0, "PW6B95-D3(BJ)": -24.3, "PBE0-D3(BJ)": -31.5, "r²SCAN-D4": -35.9, "range": "11.6 kJ/mol, 37% of their mean size", "signs": "agree"}, "entropy_at_298_K_J_mol_K": -194.9, "parting": ["Ru–N 2.11 Å, order 0.49; summed over that group's 2 donor atoms, 0.56", "H–N 1.04 Å, order 0.88"], "forming": ["Ru–N 2.13 Å, order 0.48; summed over that group's 2 donor atoms, 0.53", "H–N 1.79 Å, order 0.10"], "charge_on_the_first_reactants_atoms_e": -0.12}]}], "rates": {"°C": [100, 200, 300, 400], "log10_rate_constant_cm3_per_molecule_and_s": {"ωB97M-V": [-16.5, -14.7, -14.1, -14.1], "PW6B95-D3(BJ)": [-15.9, -14.7, -14.6, -14.6], "PBE0-D3(BJ)": [-15.8, -14.1, -13.4, -13.5], "r²SCAN-D4": [-14.5, -13.0, -12.7, -12.9], "range": [2.0, 1.7, 1.9, 1.7]}, "ωB97M-V_log10_chance_per_collision": [-7.1, -5.3, -4.8, -4.9], "ωB97M-V_limited_at_300_°C_by": "a saddle", "ωB97M-V_tunnelling_factor_at_the_highest_saddle": [1.0, 1.0, 1.0, 1.0]}, "doubts": ["Some of these results are doubtful; see the notes after them."], "notes_on_the_results": {"doubts": ["Its highest saddle lies below the free reactants in electronic energy, where transition-state theory overstates the rate. No barrier was sought on the way into the complex before it."]}, "run_times": ["search over shapes, conformers and spins, with the learned potential OrbMol-v2, 2 runs (25 to 35 atoms): 219 to 506 s each on 16 vCPUs (AMD EPYC).", "ωB97X-D3(BJ) relaxations and vibrations, and single points in four functionals, in PySCF (35 atoms): 7,007 s on 32 vCPUs (AMD EPYC).", "search over shapes, conformers and spins, with the learned potential OrbMol-v2, 2 runs (6 to 16 atoms): 16 to 56 s each on 4 vCPUs (AMD EPYC).", "ωB97X-D3(BJ) relaxations and vibrations, and single points in four functionals, in PySCF (6 atoms): 35 s on 4 vCPUs (AMD EPYC).", "ωB97X-D3(BJ) relaxations and vibrations, and single points in four functionals, in PySCF (25 atoms): 4,684 s on 16 vCPUs (AMD EPYC).", "ωB97X-D3(BJ) relaxations and vibrations, and single points in four functionals, in PySCF (16 atoms): 518 s on 8 vCPUs (Intel Xeon).", "search for a reaction's path, with the learned potential OrbMol-v2 (41 atoms): 2,449 s on 16 vCPUs (AMD EPYC).", "ωB97X-D3(BJ) saddle search and vibrations, and single points in four functionals, in PySCF (41 atoms): 12,629 s on 32 vCPUs (AMD EPYC).", "ωB97X-D3(BJ) relaxation of a complex, its vibrations, and single points in four functionals, in PySCF (41 atoms): 16,155 s on 32 vCPUs (AMD EPYC)."]}